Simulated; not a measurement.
{"subject": "The ideal tensile strength of the Σ5 (210)[001] symmetric tilt boundary of Cu (fcc), with Ge in place of Cu", "series": ["Tensile strength of the Σ5 (210)[001] symmetric tilt boundary of Cu (fcc) with guests, at 7.0 atoms per nm²", "Tensile strength of grain boundaries of Cu (fcc) with Ge"], "method": "Plane-wave PAW DFT in VASP 6.6.1 (our patched build, which its runs name), at 0 K, without vibrations or spin–orbit coupling. A periodic bicrystal is stretched along its boundaries' normal, with its width held at the bulk's and no shear strain, and its atoms are relaxed at each step. The strength is the highest normal stress on that path. r²SCAN, PBEsol and RPBE each have a path of their own, on their own lattice and with their own random shaking. The cell is too small for a crack or a dislocation to start locally, so this is an ideal strength, far above a real one. The cell has 30 sites, is 3.6 Å across at its narrowest, and has two equivalent boundaries about 12 Å apart. Their starting form was proposed by a search on potentials, relaxed by DFT in our DFT code, and scaled to VASP's lattice. Strains count from that clean cell's height. Each boundary has one Ge atom for every 0.14 nm², started at the site that was lowest for it in a wider cell, though another may be lower at this coverage. Whether so much would gather there isn't tested. A large guest's path starts compressed, and that of a small one on a site may start stretched. The clean boundary is pulled in the same cell, which may be wider than its smallest repeat, and so weaker. The steps are of 3% strain, until the stress has fallen by a fifth, or for three steps after its highest. A bicrystal goes on past such a fall while it has slid more than it has opened, and for up to six steps after its highest while its stress is rising again. Two more, of 1.5% and 0.75%, then start from the highest point so far, and from any earlier peak that it fell a fifth from. Each step's start is shaken by 0.02 Å, and relaxed without symmetry, by an optimiser of ours, to 0.008 eV/Å, or until its stress is 30% under the highest. So a stress that is marked as not fully relaxed shows only where we stopped, and might have fallen to nothing. No test for saddles follows, and the highest point usually lies slightly past an instability. The datasets are Cu and Ge_d, the cutoff is 450 eV, and the Gaussian smearing is 0.15 eV. The bicrystal's mesh is 9×7×1. Stresses are corrected for the basis's own (Pulay) stress, which was found from the bulk's energies, and is +0.9 GPa in r²SCAN. The k-points that are listed for the lattice's runs are counted before the crystal's symmetry reduced them. The paths have no spin.", "known_errors": "In our tests, other shaking and a finer k-mesh changed 15 strengths of six boundaries by a median 2%, but one by over 10% (Cu with Bi), and moved Cu's stresses before the peak by up to 9% of its strength, and Al's by about 5%. Merely rerunning an Ir boundary that rearranges changed its strength by up to 12%. Doubling the cell's narrow side lowered the strength of Mo's Σ5 (310) by 11%, and made the Σ3 (111) of Mo and W give way sooner too, but didn't change that of NiAl's Σ5 (310). A second code, our DFT code, with the unstretched cell's height and shear relaxed, gave seven r²SCAN strengths from 5% lower to 0.5% higher. ", "lab_check": "This sort passed its lab check, of the sign of a guest's effect in metals, but with no margin. By the median of two or three boundaries, r²SCAN had the right sign for 36 of 37 pairs of guest and metal that mechanical tests find embrittled, and for 4 of 6 that they find strengthened. Three of those six changes are within 2% of zero, and it wrongly has Th weaken Ir by about 30%. Two more pairs had too few values. Most of the measurements are loose, and the strengths' sizes are unchecked.", "doubts": ["Some of these results are doubtful; see the notes after them."], "the_clean_boundary": {"strain_percent_and_stress_GPa": {"r²SCAN": [[0.0, 0.1], [3.0, 5.1], [6.0, 9.4], [9.0, 12.8], [12.0, 15.6], [15.0, 17.8], [16.5, 18.8], [17.25, 19.2], [18.0, 10.7, "not fully relaxed"]], "PBEsol": [[0.0, 0.2], [3.0, 5.4], [6.0, 9.8], [9.0, 13.3], [12.0, 16.2], [15.0, 18.5], [18.0, 20.2], [21.0, 21.4], [21.75, 14.6, "not fully relaxed"], [22.5, 15.1, "not fully relaxed"], [24.0, 14.5, "not fully relaxed"]], "RPBE": [[0.0, -0.2], [3.0, 3.8], [6.0, 7.1], [9.0, 9.7], [12.0, 11.7], [15.0, 13.4], [18.0, 14.8], [18.75, 9.6, "not fully relaxed"], [19.5, 9.9, "not fully relaxed"], [21.0, 9.8, "not fully relaxed"]]}, "strength_GPa": {"r²SCAN": 19.2, "PBEsol": 21.4, "RPBE": 14.8}, "r²SCAN_at_the_highest_stress": {"mean_sideways_stress_GPa": 13.2, "shear_stress_on_the_plane_GPa": 0.0}, "r²SCAN_structures": {"most_stretched_bond": {"atoms": "Cu–Cu", "length_A": {"at_0_percent": 2.66, "at_the_highest_stress": 3.28}, "its_nearer_atom_from_a_boundary_A": 0.0}, "roomiest_hole": {"at_0_percent": {"radius_to_the_nearest_nucleus_A": 2.0, "that_atom's_first_distance_from_a_boundary_A": 2}, "at_the_highest_stress": {"radius_to_the_nearest_nucleus_A": 2.3, "that_atom's_first_distance_from_a_boundary_A": 0}, "at_18_percent_not_fully_relaxed": {"radius_to_the_nearest_nucleus_A": 2.9, "that_atom's_first_distance_from_a_boundary_A": 2}}, "largest_sideways_slip_between_neighbours_A": {"at_the_highest_stress": 0.1, "at_18_percent_not_fully_relaxed": 0.7}}}, "the_boundary_with_Ge": {"strain_percent_and_stress_GPa": {"r²SCAN": [[0.0, -3.8], [3.0, 2.3], [6.0, 7.5], [9.0, 11.5], [12.0, 13.8], [13.5, 13.8], [14.25, 8.9, "not fully relaxed"], [15.0, 9.6, "not fully relaxed"], [18.0, 10.6], [21.0, 6.2, "not fully relaxed"]], "PBEsol": [[0.0, -3.6], [3.0, 2.7], [6.0, 7.9], [9.0, 12.0], [12.0, 14.3], [15.0, 15.9], [16.5, 16.5], [17.25, 16.8], [18.0, 11.1, "not fully relaxed"], [21.0, 9.8, "not fully relaxed"], [24.0, 9.6, "not fully relaxed"]], "RPBE": [[0.0, -2.8], [3.0, 2.0], [6.0, 5.9], [9.0, 8.9], [12.0, 10.6], [12.75, 10.8], [13.5, 7.3, "not fully relaxed"], [15.0, 6.9, "not fully relaxed"], [18.0, 7.7], [21.0, 6.3, "not fully relaxed"]]}, "strength_GPa": {"r²SCAN": 13.8, "PBEsol": 16.8, "RPBE": 10.8}, "r²SCAN_at_the_highest_stress": {"mean_sideways_stress_GPa": 8.2, "shear_stress_on_the_plane_GPa": 0.0}, "r²SCAN_structures": {"most_stretched_bond": {"atoms": "Cu–Cu", "length_A": {"at_0_percent": 2.9, "at_the_highest_stress": 3.97}, "its_nearer_atom_from_a_boundary_A": 0.1}, "roomiest_hole": {"at_0_percent": {"radius_to_the_nearest_nucleus_A": 2.1, "that_atom's_first_distance_from_a_boundary_A": 1}, "at_the_highest_stress": {"radius_to_the_nearest_nucleus_A": 2.2, "that_atom's_first_distance_from_a_boundary_A": 1}, "at_21_percent_not_fully_relaxed": {"radius_to_the_nearest_nucleus_A": 2.9, "that_atom's_first_distance_from_a_boundary_A": 0}}, "largest_sideways_slip_between_neighbours_A": {"at_the_highest_stress": 0.6, "at_21_percent_not_fully_relaxed": 2.3}}}, "result": {"strength_GPa": {"r²SCAN": 13.8, "PBEsol": 16.8, "RPBE": 10.8}, "change_from_the_clean_boundary_percent": {"r²SCAN": -27.9, "PBEsol": -21.6, "RPBE": -27.2}, "agreement": "The methods span 36% of the highest strength. In r²SCAN, PBEsol and RPBE it's weaker than the clean boundary. In PBEsol a boundary rearranged before its highest stress, so that comparison is less sure."}, "structure": {"about": "The bicrystal at its highest stress, relaxed in r²SCAN, in Cartesian Å. Its boundaries began near 0.5 and 0.0 of its height.", "cell": [[3.583, 0.0, 0.0], [-1.791, 4.006, 0.0], [0.0, 0.0, 28.074]], "atoms": ["Cu -0.91 4.32 0.49", "Cu 0.88 2.68 1.33", "Cu 2.67 1.06 2.24", "Cu -0.91 3.49 3.04", "Cu 0.88 1.92 3.94", "Cu 0.88 4.34 4.82", "Cu -0.91 2.76 5.66", "Cu 0.88 1.18 6.54", "Cu 0.88 3.60 7.42", "Cu 2.67 2.02 8.26", "Cu 0.88 0.44 9.15", "Cu 0.88 2.88 9.99", "Cu 2.67 1.29 10.89", "Cu -0.92 3.68 11.83", "Cu 2.71 -0.30 14.53", "Cu 0.92 1.34 15.37", "Cu -0.87 2.95 16.28", "Cu 2.71 0.52 17.08", "Cu 0.92 2.10 17.98", "Cu 0.92 -0.33 18.86", "Cu 2.71 1.25 19.70", "Cu 0.92 2.84 20.58", "Cu 0.92 0.42 21.46", "Cu -0.87 2.00 22.30", "Cu 0.92 3.58 23.19", "Cu 0.92 1.14 24.03", "Cu -0.87 2.73 24.93", "Cu 2.72 0.35 25.87", "Ge 0.88 2.02 12.68", "Ge 0.92 2.00 26.72"]}, "notes_on_the_results": {"doubts": ["In PBEsol, the boundary with Ge left its starting form before its highest stress, as neighbours slid by over 1 Å, so that is a rearranged structure's."]}, "run_times": ["r²SCAN stresses of the perfect crystal, for its lattice, in VASP (1 atoms): 138 s on 16 vCPUs (AMD EPYC).", "PBEsol stresses of the perfect crystal, for its lattice, in VASP (1 atoms): 50 s on 16 vCPUs (AMD EPYC).", "RPBE stresses of the perfect crystal, for its lattice, in VASP (1 atoms): 86 s on 16 vCPUs (AMD EPYC).", "r²SCAN relaxation in VASP, 19 runs (30 atoms): 1,199 to 6,098 s each on 32 vCPUs (AMD EPYC, Intel Xeon).", "PBEsol relaxation in VASP, 22 runs (30 atoms): 342 to 2,139 s each on 32 vCPUs (AMD EPYC, Intel Xeon).", "RPBE relaxation in VASP, 20 runs (30 atoms): 472 to 2,627 s each on 32 vCPUs (AMD EPYC, Intel Xeon)."]}